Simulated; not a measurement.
{"property": "wetting of a surface by a metal: the energies of its first pseudomorphic layers", "metal": "Pb", "substrate": "monolayer WS₂", "series": ["Whole layers on monolayer WS₂, by the metal", "Whole layers of Pb, by the substrate"], "slab": "It's one free-standing layer. Its cell has 3 atoms.", "method": "Plane-wave PAW DFT, with a dipole correction, a 15×15 k-mesh and 0.15 eV of Gaussian smearing, from which the energies are extrapolated to none. r²SCAN+rVV10 (cutoff 450 eV) chose the structures. PBEsol (420 eV) and rev-vdW-DF2 (420 eV) relaxed those again wherever they give a value, with no wider search. Each of these has its own lattice constant. In the DFT code each final energy had a search for lower electronic states with collinear spins, which doesn't try every magnetic order. There is no spin–orbit, zero-point or thermal term, and no vibrations were calculated. The free atom is in each method's lowest state, which needn't be the real atom's.", "search": "Each layer has one atom in the face's smallest cell. It was relaxed from several symmetric places on each of the lowest stacks so far. Each method then relaxed the best again from a shifted start with no symmetry, while the other places may be saddles. Structures in which the metal tears the sheet weren't searched for, and can lie lower. The face's smallest cell allows nothing with a longer period, such as a slightly denser or looser layer, a dislocation, a ripple, or an alloy or antiferromagnetic order within a layer, any of which could lie lower. The clean face is unreconstructed too, which favours wetting where the real one reconstructs.", "definitions": "A layer's energy is the best stack's with it less the best without it, for each atom, over the unstrained bulk metal. If the first is negative, a whole layer is lower than large islands on this bare surface, so the metal wets it in equilibrium. If it's positive, this pseudomorphic layer alone doesn't wet.", "known_errors": "This method missed our own mark against measurements. In r²SCAN+rVV10 the first layer's sign gave the observed growth in 29 of 35 pairs, and wrongly said 'wets' in 1 and 'does not wet' in 5, while guessing that metals alone are wetted gets 29. Most of the latter misses are cobalt's. Real growth needn't be in equilibrium, and no nitride or carbide was among those pairs. On twelve of their own faces, metals' layers, which should be zero, were within 0.04 eV of it (about 1% of their cohesive energies). The smallest cell can hold a layer that isn't stable. ", "doubts": ["Some of these results are doubtful; see the notes after them."], "layers'_energies_over_the_bulk_metal_eV": {"layer 1": {"r²SCAN+rVV10": 0.54, "PBEsol": 0.57, "rev-vdW-DF2": 0.52}, "layer 2": {"r²SCAN+rVV10": 0.1, "PBEsol": 0.14, "rev-vdW-DF2": 0.17}, "layer 3": {"r²SCAN+rVV10": 0.19, "PBEsol": 0.19, "rev-vdW-DF2": 0.2}}, "agreement_on_the_sign": {"layer 1": "all 3 methods agree", "layer 2": "all 3 methods agree", "layer 3": "all 3 methods agree"}, "first_layer's_change_of_the_surface_energy_J_per_m2": {"r²SCAN+rVV10": 0.99, "PBEsol": 1.07, "rev-vdW-DF2": 0.96}, "first_layer's_binding_against_free_atoms_eV": {"r²SCAN+rVV10": 2.56, "PBEsol": 2.78, "rev-vdW-DF2": 2.63}, "free_atom's_unpaired_electrons": {"r²SCAN+rVV10": 2.0, "PBEsol": 2.0, "rev-vdW-DF2": 2.0}, "bulk_metal_cohesive_energy_eV": {"r²SCAN+rVV10": 3.1, "PBEsol": 3.35, "rev-vdW-DF2": 3.15}, "in_r²SCAN+rVV10": {"surface_cell_ang": [[3.17, 0.0], [1.585, 2.745]], "bulk_metal": "fcc, with a = 4.953 Å", "principal_strains_of_the_layers_percent": {"against its own fcc (111)": [-9.5, -9.5]}, "clean_slab": {"highest_filled_and_lowest_empty_level_on_the_mesh_from_the_vacuum_eV": [-5.95, -3.98]}, "with 1 layer": {"neighbours_beneath_from_the_first_layer_up": ["1 S at 3.50 Å, and straight above S at a depth of 3.50 Å"], "top_layer's_other_places_over_this_one_eV": {"2 S at 3.92 Å and 1 S at 4.08 Å": 0.0}, "bader_charges_from_the_first_layer_up_e": [0.06], "Hirshfeld_moments_from_the_first_layer_up_muB": [0.0], "work_function_eV": 4.23, "atoms_ang": ["S 1.588 0.914 1.786", "W 0.003 -0.002 3.349", "S 1.588 0.913 4.916", "Pb 1.576 0.920 8.421"]}, "with 2 layers": {"neighbours_beneath_from_the_first_layer_up": ["1 S at 3.60 Å, 1 S at 3.76 Å and 1 S at 3.78 Å", "2 Pb at 3.32 Å"], "bader_charges_from_the_first_layer_up_e": [0.07, -0.01], "Hirshfeld_moments_from_the_first_layer_up_muB": [0.0, 0.0], "work_function_eV": 3.51, "atoms_ang": ["S 1.029 0.603 1.890", "W -0.556 -0.312 3.453", "S 1.030 0.603 5.021", "Pb 2.425 1.393 8.245", "Pb 4.782 2.752 11.164"]}, "with 3 layers": {"neighbours_beneath_from_the_first_layer_up": ["1 S at 3.70 Å, 1 S at 3.93 Å and 1 S at 3.94 Å", "2 Pb at 3.48 Å", "2 Pb at 3.51 Å, and straight above Pb at a depth of 6.22 Å"], "bader_charges_from_the_first_layer_up_e": [0.06, 0.0, 0.0], "Hirshfeld_moments_from_the_first_layer_up_muB": [0.0, 0.0, 0.0], "work_function_eV": 4.05, "atoms_ang": ["S 0.950 0.544 1.685", "W -0.635 -0.371 3.249", "S 0.951 0.544 4.817", "Pb 2.246 1.301 8.196", "Pb 4.583 2.652 11.291", "Pb 6.980 4.034 14.420"]}}, "notes_on_the_results": {"doubts": ["The program questioned the state or energy of the free atom in PBEsol (fractionally_occupied_shell) and the free atom in rev-vdW-DF2 (fractionally_occupied_shell)."]}, "run_times": ["r²SCAN+rVV10 scan of a sheet's lattice constant in the DFT code (3 atoms): 13 s on 8 vCPUs (AMD EPYC).", "r²SCAN+rVV10 relaxation of a clean slab (3 atoms): 20 s on 16 vCPUs (AMD EPYC).", "r²SCAN+rVV10 relaxation of whole layers, with the search for lower states, in the DFT code, 22 runs (4 to 6 atoms): 61 to 260 s each on 8 vCPUs (AMD EPYC, Intel Xeon).", "r²SCAN+rVV10 relaxation of whole layers from a shifted start, with no symmetry, in the DFT code, 3 runs (4 to 6 atoms): 13 to 33 s each on 8 vCPUs (AMD EPYC).", "PBEsol scan of a sheet's lattice constant in the DFT code (3 atoms): 12 s on 8 vCPUs (AMD EPYC).", "PBEsol relaxation of a clean slab (3 atoms): 4 s on 16 vCPUs (AMD EPYC).", "PBEsol relaxation of whole layers, with the search for lower states, in the DFT code, 3 runs (4 to 6 atoms): 41 to 56 s each on 8 vCPUs (AMD EPYC).", "PBEsol relaxation of whole layers from a shifted start, with no symmetry, in the DFT code, 3 runs (4 to 6 atoms): 8 to 26 s each on 8 vCPUs (AMD EPYC).", "rev-vdW-DF2 scan of a sheet's lattice constant in the DFT code (3 atoms): 23 s on 8 vCPUs (AMD EPYC).", "rev-vdW-DF2 relaxation of a clean slab (3 atoms): 4 s on 16 vCPUs (AMD EPYC).", "rev-vdW-DF2 relaxation of whole layers, with the search for lower states, in the DFT code, 3 runs (4 to 6 atoms): 37 to 53 s each on 8 vCPUs (AMD EPYC).", "rev-vdW-DF2 relaxation of whole layers from a shifted start, with no symmetry, in the DFT code, 3 runs (4 to 6 atoms): 11 to 22 s each on 8 vCPUs (AMD EPYC, Intel Xeon).", "r²SCAN+rVV10 single point of a clean slab, with the search for lower states, in the DFT code (3 atoms): 15 s on 16 vCPUs (AMD EPYC).", "r²SCAN+rVV10 states of a free atom in the DFT code (1 atoms): 122 s on 8 vCPUs (AMD EPYC).", "r²SCAN+rVV10 relaxation of a bulk metal in the DFT code (1 atoms): 9 s on 8 vCPUs (AMD EPYC).", "PBEsol single point of a clean slab, with the search for lower states, in the DFT code (3 atoms): 9 s on 16 vCPUs (AMD EPYC).", "PBEsol states of a free atom in the DFT code (1 atoms): 67 s on 8 vCPUs (AMD EPYC).", "PBEsol relaxation of a bulk metal in the DFT code (1 atoms): 6 s on 8 vCPUs (AMD EPYC).", "rev-vdW-DF2 single point of a clean slab, with the search for lower states, in the DFT code (3 atoms): 11 s on 16 vCPUs (AMD EPYC).", "rev-vdW-DF2 states of a free atom in the DFT code (1 atoms): 44 s on 8 vCPUs (AMD EPYC).", "rev-vdW-DF2 relaxation of a bulk metal in the DFT code (1 atoms): 8 s on 8 vCPUs (AMD EPYC)."]}